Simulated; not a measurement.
{"reaction": "NiCl2 + SiH4 → NiH(SiH3)Cl2", "what": "Oxidative addition in the gas: the metal inserts into the Si–H bond of SiH4.", "about": "One reaction of two uncharged molecules in the gas. The first is a precursor for atomic layer or chemical vapour deposition, a fragment of one or the product of its earlier exchanges, and the other a co-reactant, etchant, by-product or radical that it may meet. Such reactions run where doses overlap, and are only analogues of those on a surface. The reaction was listed by rule, so the same pair may react faster in another way, and its molecules may never have been made. Each is taken as a monomer, though some, such as BH3 and many of Al's, dimerise. Formulas show which atoms are joined, and no multiple bonds.", "method": {"program": "PySCF 2.15.1, in Gaussian basis sets with density fitting. Elements beyond Kr have scalar-relativistic core potentials, and lighter ones no relativity.", "search": "The learned potential OrbMol-v2 searched each molecule's shapes, conformers and spins. It sought the path from random guesses with the bonds half made, and by drawing the free molecules together, and followed each saddle down on both sides. Isomers of one complex are taken to interconvert freely.", "structures": "The lowest few forms of each molecule and the lowest path's saddles were relaxed in ωB97X-D3(BJ), in def2-TZVP with def2-SVP on C and H. So were that path's intermediates, and the reactants' complex and the deepest one where the potential binds them by over 34 kJ/mol, in one whole spin. That functional also gave the harmonic vibrations (by finite differences), the dipoles, the Mayer bond orders and the Hirshfeld charges, whose free atoms are spherical, spin-restricted Hartree–Fock ones.", "energies": "Single points on those structures in def2-TZVPD, with no counterpoise correction. ωB97M-V is the main method, and each molecule has the spin that is lowest in it. Open shells are unrestricted, and so is a singlet saddle, pair's complex or molecule with a partly filled d shell, where ωB97X-D3(BJ) finds that lower. Those states were tested for stability only in that functional, from which the others start. The d⁰ molecules of Cr, Ru and Os were tested too, unless a doubt says otherwise, but are taken as open shells only where all four functionals prefer that by 8 kJ/mol or more, since exact exchange favours it. Other singlet molecules are restricted and untested. r²SCAN has no exact exchange, and usually puts barriers too low. Spin–orbit coupling is left out, but for the levels of free O, OH and halogen atoms, which are from separate first-order PBE0 runs in our DFT code.", "thermal_terms": "Ideal gases at 1 bar, of rigid rotors with unscaled harmonic vibrations, each in one conformer. The entropy of modes under about 100 cm⁻¹ is damped by Grimme's formula. All the methods share these terms."}, "known_errors": ["Against measurements on small molecules, ωB97M-V missed three of our five marks. Its reaction enthalpies are off by 7 kJ/mol on average (8%) in 27 cases with no transition metal, which passed, and by 20 (24%) in 14 with one, which missed. Its 16 rates of abstraction are off threefold on average, which passed. Its 12 other rates are off twentyfold, and their changes between like cases by 106%, which missed. The worst are its only two of transition metals: Ti(NMe2)4 with NH3 is ten million times too slow, for no known reason, and Fe(CO)4 with H2, which changes spin, 20,000 times too fast. Its 20 activation energies are off by 7 kJ/mol (42%), which missed. In that order CCSD(T), which lacks that Ti case, is off by 6%, 16%, elevenfold, eightfold and 21%. Four more cases have no calculated rate. Nearly all the rates are of silanes and germanes, and none is of Mo, W, Ru, Rh or Ir, nor of an exchange between centres, a silylation, an addition to an oxo or a transfer of O.", "In 47 random cases with a rate, most of them small, a separate search from other random starts gave one over ten times higher in 1 (2%), by 300,000 times, and over ten times lower in 2.", "DFT refines only the potential's lowest saddle for a stage, unless that fails. "], "caution": "Some of these results are doubtful; see the notes after them.", "molecules": {"NiCl2": {"spin": "triplet", "charges_e": ["Ni +0.41"], "dipole_D": 0.01, "symmetry_number": 2}, "SiH4": {"spin": "singlet", "reacting_bonds": ["Si–H 1.48 Å, order 0.96"], "charges_e": ["Si +0.29"], "dipole_D": 0.0, "symmetry_number": 12}, "NiH(SiH3)Cl2": {"spin": "singlet", "reacting_bonds": ["Ni–Si 2.41 Å, order 0.52", "Ni–H 1.57 Å, order 0.56"], "charges_e": ["Ni +0.15"], "dipole_D": 1.72, "symmetry_number": 1}}, "the_parted_bond_in_the_product": "Si–H 3.98 Å, order 0.05", "reaction_enthalpy_at_298_K_kJ_mol": {"ωB97M-V": 179.8, "PW6B95-D3(BJ)": 162.4, "PBE0-D3(BJ)": 152.3, "r²SCAN-D4": 122.4, "range": "57.4 kJ/mol, 37% of their mean size", "signs": "agree"}, "of_which_zero_point_kJ_mol": -4.6, "reaction_entropy_at_298_K_J_mol_K": -108.3, "ωB97M-V_reaction_free_energy_at_1_bar_kJ_mol": {"100 °C": 220.6, "200 °C": 231.6, "300 °C": 242.4, "400 °C": 252.9}, "paths": [{"whole_spin": "singlet", "tries": 240, "path": "None was found, which doesn't show that the reaction is slow."}, {"whole_spin": "triplet", "tries": 240, "path": "None was found, which doesn't show that the reaction is slow.", "lowest_complexes_found": [{"what": "the reactants' complex", "enthalpy_over_the_free_reactants_at_298_K_kJ_mol": {"ωB97M-V": -25.4, "PW6B95-D3(BJ)": -25.8, "PBE0-D3(BJ)": -30.1, "r²SCAN-D4": -30.9, "range": "5.5 kJ/mol, 20% of their mean size", "signs": "agree"}, "entropy_at_298_K_J_mol_K": -95.2, "parting": ["Si–H 1.53 Å, order 0.68"], "forming": ["Ni–Si 2.74 Å, order 0.24", "Ni–H 1.78 Å, order 0.28"], "charge_on_the_first_reactants_atoms_e": -0.17, "spin_on_them": 1.92}]}], "doubts": ["Some of these results are doubtful; see the notes after them."], "notes_on_the_results": {"caution": ["No triplet minimum was found for NiH(SiH3)Cl2. In ωB97X-D3(BJ) every such start rearranged, the best to a form at least 207 kJ/mol lower, in which a new H–Si bond has formed. So the values below are for a high-lying singlet, and not for what the pair would really form."], "doubts": ["NiH(SiH3)Cl2 mixes spins (⟨S²⟩ is 1.07 in ωB97M-V, for 0), so one determinant describes it poorly, and nothing was projected out.", "In ωB97X-D3(BJ) NiH(SiH3)Cl2 has a triplet form at least 207 kJ/mol lower, in which a new H–Si bond has formed, so it may not last."]}, "run_times": ["search over shapes, conformers and spins, with the learned potential OrbMol-v2, 3 runs (3 to 8 atoms): 12 to 26 s each on 4 vCPUs (AMD EPYC, Intel Xeon).", "ωB97X-D3(BJ) relaxations and vibrations, and single points in four functionals, in PySCF, 2 runs (3 to 8 atoms): 596 to 2,658 s each on 16 vCPUs (AMD EPYC).", "ωB97X-D3(BJ) relaxations and vibrations, and single points in four functionals, in PySCF (5 atoms): 24 s on 4 vCPUs (AMD EPYC).", "search for a reaction's path, with the learned potential OrbMol-v2, 4 runs (8 atoms): 143 to 255 s each on 16 vCPUs (AMD EPYC, Intel Xeon).", "ωB97X-D3(BJ) relaxation of a complex, its vibrations, and single points in four functionals, in PySCF (8 atoms): 759 s on 8 vCPUs (Intel Xeon)."]}